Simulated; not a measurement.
{"formula": "Sc2Ti", "space_group": "C2/m", "property": "altermagnetism and spin splitting", "method": {"name": "r²SCAN", "program": "dft", "known_error": "Its classing of a given order agreed with a second analysis for all 137 antiferromagnets in our tests, so it is as sure as the calculated order and structure."}, "notes": ["The remaining notes are on the crystal's structure and ground state.", "r²SCAN can give a metal moments that are too large, or that the real one lacks, and can choose the wrong order."], "caution": "The crystal's structure or ground state is in some doubt; see the notes after the results.", "structure": {"cell": {"a": 11.616, "b": 3.199, "c": 7.435, "beta": 103.93}, "sites": [["Sc", "4i", 0.1332, 0, 0.0278], ["Sc", "4i", 0.1837, 0, 0.6361], ["Ti", "4i", 0.4707, 0, 0.6884]], "relaxed_in": "r²SCAN", "starting_structure": "a guess, made by putting other elements into another crystal's structure, and relaxing or resizing it with learned potentials"}, "values": {"is_altermagnet": false, "largest_spin_moment_within_a_sphere_μB": 1.22}, "ground_state": {"method": "r²SCAN", "program": "dft", "energy_above_hull_meV_per_atom": 64, "magnetic_order": "antiferromagnetic"}, "notes_on_the_results": {"notes": ["In the calculated order, spins are opposed in all of the Ti–Ti pairs at 3.04 Å and in all at 3.20 Å. The real crystal's pattern can be another.", "It isn't an altermagnet, since a translation takes one spin's atoms to the other's, which makes the two spins' bands the same at every k-point. None of the orders that were searched is one.", "The remaining notes are on the crystal's structure and ground state.", "In its magnetic order, a distortion strains the crystal by up to 0.5% and shifts atoms by up to 0.02 Å, which is averaged out in the structure that is given."]}}